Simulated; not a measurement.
{"material": "P4/nmm Bi₂OS₂(001) on F-43m AlSb(100)", "family": "junctions of semiconductors and insulators", "design": {"substrate": "AlSb", "film": "Bi2OS2", "fit": 1}, "method": "One abrupt interface between two stoichiometric slabs in vacuum, at 0 K, with the film strained to the substrate. Indices are on the axes of each space group's standard setting. Each crystal was relaxed beforehand in r²SCAN+rVV10 in VASP. The learned potential PET-MAD ranked its faces and endings, and with D3 chose the arrangement, and but for magnetic metals and some other magnets set the film's thinning and inner displacements and each slab's far face, which DFT holds as they are. r²SCAN+rVV10 in our DFT code (PAW, 480 eV, dipole correction) relaxed up to 6 Å on each side of the interface, and the same atoms of each slab alone, for up to three pairs of endings. The values are those of the pair with the highest work of separation less the cost of its two cuts, which is the potential's less what the bare slabs gain in DFT. Band edges are those of the unstrained bulk crystals in HSE06, plus any spin–orbit shift, lined up by the atoms' potentials in each slab's middle, and followed to the interface along any field there. The spin–orbit shifts of Bi₂OS₂ are HSE06's own, on that build. They're how far the whole zone's edges move, against the mean potential, when the coupling is turned on. The spin–orbit shifts of AlSb are from r²SCAN in VASP.", "check_against_measurements": {"summary": "The valence offsets were compared with published measurements on 103 pairs, whatever face was measured, and the conduction offsets on 40, many of them derived from measured gaps. They were 0.91 and 0.93 eV off (root mean square). Half of the valence offsets were within 0.38 eV, but 19 missed by over 1 eV, and the worst by 3.9 eV. Sorted afterwards, those with a face that is said to be made neutral by a partly filled plane, or with a warning of a field, did no better than predicting no change, and those with a gap of over 6 eV were about 1.2 eV off. The work and the dipole are unchecked. About a fifth of the library was added after this comparison: most of its magnets, ordered alloys and semimetals, every crystal of over 24 atoms, and those with Pr, Nd or a noble gas.", "properties": {"valence offset": {"bar": "missed, with a mean error in a change of 0.92 eV, against a bar of 0.35 and 1.76 for predicting no change", "least_change_taken_as_resolved": "0.95 eV"}, "conduction offset": {"bar": "missed, with a mean error in a change of 0.70 eV, against a bar of 0.35 and 1.42 for predicting no change", "least_change_taken_as_resolved": "0.95 eV"}}}, "known_limit": "Our DFT code often warns that a k-mesh, which is shifted off Γ, lacks the crystal's symmetry. For 107 bulk crystals with that warning, the HSE06 gaps were within 0.1 eV of VASP's. Its effect on the slabs is untested.", "warnings": ["Nothing tests how far the two crystals would react in time, or whether this interface could be grown. Other faces, endings or oxygen contents can give very different values."], "caution": "Some of these results are doubtful; see the notes after them.", "substrate": {"formula": "AlSb", "space_group": "F-43m", "lattice_lengths_A": [6.165, 6.165, 6.165], "face": "(100)", "cells_in_the_ending": 2, "outer_planes_before_relaxing": "Al, Sb₂ at 1.5 Å", "on_the_relaxed_bare_face": "each element's outermost atom lies at a depth of 0.0 Å for Sb and 0.2 Å for Al", "hse06_gap_eV": 1.55, "r2scan_rvv10_gap_without_spin_orbit_coupling_eV": 1.45, "spin_orbit_coupling_included": true, "bare_ionisation_energy_eV": 5.06, "bare_electron_affinity_eV": 3.51}, "film": {"formula": "Bi2OS2", "space_group": "P4/nmm", "lattice_lengths_A": [3.951, 3.951, 13.92], "face": "(001)", "cells_in_the_ending": 1, "outer_planes_before_relaxing": "S, Bi at 0.4 Å, S at 2.9 Å", "on_the_relaxed_bare_face": "each element's outermost atom lies at a depth of 0.0 Å for S, 0.4 Å for Bi and 5.5 Å for O", "note": "The lattice lengths are the unstrained crystal's, and the bare levels the strained film's.", "hse06_gap_eV": 0.66, "r2scan_rvv10_gap_without_spin_orbit_coupling_eV": 1.16, "spin_orbit_coupling_included": true, "bare_ionisation_energy_eV": 5.42, "bare_electron_affinity_eV": 4.75}, "fit": "5 cells of Bi₂OS₂(001) on 4 of AlSb(100), with [2-10] along [01-1], in 76.0 Å² and 164 atoms; the film is strained by −1.3% and −1.3% in the plane and +1.2% along its normal", "values": {"valence_offset_eV": null, "conduction_offset_eV": null, "work_of_separation_J_per_m2": 0.5, "shortest_distance_across_A": 2.38, "interface_dipole_eV": null, "alignment": null}, "standard_errors": {}, "definitions": {"valence_offset_eV": "The film's valence edge less the substrate's.", "conduction_offset_eV": "The film's conduction edge less the substrate's.", "work_of_separation_J_per_m2": "The energy to part the interface into two relaxed slabs, with the film still strained.", "shortest_distance_across_A": "The shortest distance between an atom of the substrate and one of the film.", "interface_dipole_eV": "How far joining raises the film's levels against the substrate's, from where a common vacuum level puts them."}, "search": ["the learned potential PET-MAD, with D3's dispersion, relaxed 32 placings of 2 pairs of endings, and has a work of separation of 0.48 J/m² for this one", "AlSb(100) is made neutral by a partly filled outer plane, and ends, before relaxing and in 2 cells of its face, in Al, Sb₂ at 1.5 Å", "Bi₂OS₂ ends, before relaxing and in one cell of its face, in S, Bi at 0.4 Å, S at 2.9 Å"], "other_endings": null, "bonding": "shortest distance across 2.38 Å (S–Al, the film's atom first); contacts within 1.17 times their covalent radii and 0.7 Å of both atoms' shortest: S–Al 2.6 per nm² at 2.38–2.39 Å", "structure": {"cell_A": [[0.0, 8.719, 0.0], [-8.719, 0.0, 0.0], [0.0, 0.0, 64.0]], "symbols": "Al Sb Sb Al Al Sb Sb Al Al Sb Sb Al Al Sb Sb Al Al Sb Sb Al Al Sb Sb Al Al Sb Sb Al Al Sb Sb Al Al Sb Sb Al Al Sb Sb Al Al Sb Sb Al Al Sb Sb Al Al Sb Sb Al Al Sb Sb Al Al Sb Sb Al Al Sb Sb Al S Bi S Bi O O Bi S Bi S S Bi S Bi O O Bi S Bi S S Bi S Bi O O Bi S Bi S S Bi S Bi O O Bi S Bi S S Bi S Bi O O Bi S Bi S S Bi S Bi O O Bi S Bi S S Bi S Bi O O Bi S Bi S S Bi S Bi O O Bi S Bi S S Bi S Bi O O Bi S Bi S S Bi S Bi O O Bi S Bi S", "substrate_atoms": 64, "positions_from_the_learned_potential_A": [[-8.71, 0.04, 7.79], [-6.8, 4.37, 7.05], [-1.9, 4.37, 7.06], [-6.52, 2.19, 8.64], [-2.18, 2.19, 8.64], [-8.71, 2.14, 10.23], [-8.71, 6.58, 10.23], [-0.0, 0.0, 11.77], [-0.0, 4.36, 11.77], [-6.54, 4.36, 13.31], [-2.18, 4.36, 13.31], [-6.54, 2.18, 14.85], [-2.18, 2.18, 14.85], [-8.72, 2.18, 16.39], [-8.72, 6.54, 16.39], [-8.72, 0.0, 17.93], [-8.72, 4.36, 17.93], [-6.54, 4.36, 19.47], [-2.18, 4.36, 19.47], [-6.54, 2.18, 21.01], [-2.18, 2.18, 21.01], [-8.72, 2.18, 22.56], [-8.72, 6.54, 22.56], [-8.72, 0.0, 24.1], [-0.0, 4.36, 24.1], [-6.55, 4.37, 25.6], [-2.17, 4.38, 25.64], [-6.55, 2.18, 27.15], [-2.18, 2.17, 27.16], [-0.0, 1.74, 28.68], [-8.66, 6.67, 28.82], [-8.21, 4.16, 29.38], [-4.35, 4.4, 7.79], [-2.44, 0.01, 7.05], [-6.26, 0.01, 7.06], [-2.16, 6.55, 8.64], [-6.54, 6.55, 8.64], [-4.35, 6.5, 10.23], [-4.35, 2.22, 10.23], [-4.36, 4.36, 11.77], [-4.36, 0.0, 11.77], [-2.18, 0.0, 13.31], [-6.54, 0.0, 13.31], [-2.18, 6.54, 14.85], [-6.54, 6.54, 14.85], [-4.36, 6.54, 16.39], [-4.36, 2.18, 16.39], [-4.36, 4.36, 17.93], [-4.36, 0.0, 17.93], [-2.18, 0.0, 19.47], [-6.54, 0.0, 19.47], [-2.18, 6.54, 21.01], [-6.54, 6.54, 21.01], [-4.36, 6.54, 22.56], [-4.36, 2.18, 22.56], [-4.36, 4.36, 24.1], [-4.36, 0.0, 24.1], [-2.19, 8.69, 25.64], [-6.53, 8.7, 25.61], [-2.18, 6.54, 27.28], [-6.53, 6.53, 27.19], [-4.41, 6.39, 28.83], [-4.37, 2.59, 28.68], [-4.88, 0.17, 29.4], [-3.07, 8.26, 56.95], [-3.96, 5.65, 56.54], [-3.95, 5.64, 54.05], [-3.07, 8.26, 52.69], [-4.82, 7.39, 51.42], [-2.2, 6.51, 51.42], [-3.95, 5.64, 50.14], [-3.08, 8.26, 48.76], [-3.08, 8.26, 46.25], [-3.95, 5.65, 45.84], [-3.07, 8.26, 42.9], [-3.95, 5.64, 42.48], [-3.95, 5.64, 39.97], [-3.07, 8.26, 38.6], [-4.82, 7.39, 37.32], [-2.2, 6.51, 37.32], [-3.95, 5.64, 36.05], [-3.13, 8.32, 34.72], [-2.98, 8.22, 32.25], [-3.96, 5.64, 32.57], [-8.3, 1.29, 56.95], [-0.47, 7.39, 56.54], [-0.46, 7.39, 54.05], [-8.3, 1.28, 52.69], [-1.33, 0.41, 51.42], [-7.44, 8.26, 51.42], [-0.46, 7.39, 50.14], [-8.31, 1.28, 48.76], [-8.31, 1.28, 46.25], [-0.46, 7.39, 45.84], [-8.31, 1.28, 42.9], [-0.46, 7.39, 42.48], [-0.46, 7.38, 39.97], [-8.3, 1.28, 38.6], [-1.33, 0.41, 37.32], [-7.44, 8.26, 37.32], [-0.46, 7.39, 36.05], [-8.26, 1.36, 34.65], [-8.38, 1.24, 32.13], [-0.45, 7.39, 32.56], [-1.33, 4.78, 56.95], [-2.21, 2.16, 56.54], [-2.2, 2.16, 54.05], [-1.33, 4.77, 52.69], [-3.08, 3.9, 51.42], [-0.46, 3.03, 51.42], [-2.21, 2.16, 50.14], [-1.33, 4.77, 48.76], [-1.33, 4.77, 46.25], [-2.2, 2.16, 45.84], [-1.33, 4.77, 42.9], [-2.21, 2.15, 42.48], [-2.21, 2.15, 39.97], [-1.33, 4.77, 38.6], [-3.08, 3.9, 37.32], [-0.46, 3.03, 37.32], [-2.21, 2.16, 36.05], [-1.27, 4.71, 34.72], [-1.43, 4.81, 32.24], [-2.2, 2.15, 31.95], [-6.56, 6.52, 56.95], [-7.44, 3.9, 56.54], [-7.44, 3.9, 54.05], [-6.56, 6.52, 52.69], [-8.31, 5.64, 51.42], [-5.69, 4.77, 51.42], [-7.44, 3.9, 50.14], [-6.56, 6.52, 48.76], [-6.57, 6.52, 46.25], [-7.43, 3.9, 45.84], [-6.56, 6.51, 42.9], [-7.44, 3.9, 42.48], [-7.44, 3.9, 39.97], [-6.56, 6.52, 38.6], [-8.31, 5.64, 37.32], [-5.69, 4.77, 37.32], [-7.44, 3.9, 36.05], [-6.56, 6.52, 34.65], [-6.56, 6.52, 32.15], [-7.45, 3.93, 31.6], [-4.82, 3.03, 56.95], [-5.7, 0.41, 56.54], [-5.69, 0.41, 54.05], [-4.82, 3.03, 52.69], [-6.57, 2.16, 51.42], [-3.95, 1.28, 51.42], [-5.69, 0.41, 50.14], [-4.82, 3.03, 48.76], [-4.82, 3.03, 46.25], [-5.69, 0.42, 45.84], [-4.82, 3.03, 42.9], [-5.69, 0.41, 42.48], [-5.69, 0.41, 39.97], [-4.82, 3.03, 38.6], [-6.57, 2.16, 37.32], [-3.95, 1.28, 37.32], [-5.69, 0.41, 36.05], [-4.87, 2.95, 34.65], [-4.75, 3.07, 32.13], [-5.67, 0.39, 31.6]], "relaxed_positions_A": [[-8.71, 0.04, 7.79], [-6.8, 4.37, 7.05], [-1.9, 4.37, 7.06], [-6.52, 2.19, 8.64], [-2.18, 2.19, 8.64], [-8.71, 2.14, 10.23], [-8.71, 6.58, 10.23], [0.0, 0.0, 11.77], [0.0, 4.36, 11.77], [-6.54, 4.36, 13.31], [-2.18, 4.36, 13.31], [-6.54, 2.18, 14.85], [-2.18, 2.18, 14.85], [-8.72, 2.18, 16.39], [-8.72, 6.54, 16.39], [-8.72, 0.0, 17.93], [-8.72, 4.36, 17.93], [-6.54, 4.36, 19.47], [-2.18, 4.36, 19.47], [-6.54, 2.18, 21.01], [-2.18, 2.18, 21.01], [-8.72, 2.18, 22.56], [-8.72, 6.54, 22.56], [-8.72, 0.0, 24.1], [0.0, 4.36, 24.1], [-6.55, 4.37, 25.62], [-2.17, 4.38, 25.66], [-6.54, 2.17, 27.14], [-2.19, 2.18, 27.16], [0.0, 1.74, 28.71], [-8.67, 6.69, 28.87], [-8.19, 4.18, 29.37], [-4.35, 4.4, 7.79], [-2.44, 0.01, 7.05], [-6.26, 0.01, 7.06], [-2.16, 6.55, 8.64], [-6.54, 6.55, 8.64], [-4.35, 6.5, 10.23], [-4.35, 2.22, 10.23], [-4.36, 4.36, 11.77], [-4.36, 0.0, 11.77], [-2.18, 0.0, 13.31], [-6.54, 0.0, 13.31], [-2.18, 6.54, 14.85], [-6.54, 6.54, 14.85], [-4.36, 6.54, 16.39], [-4.36, 2.18, 16.39], [-4.36, 4.36, 17.93], [-4.36, 0.0, 17.93], [-2.18, 0.0, 19.47], [-6.54, 0.0, 19.47], [-2.18, 6.54, 21.01], [-6.54, 6.54, 21.01], [-4.36, 6.54, 22.56], [-4.36, 2.18, 22.56], [-4.36, 4.36, 24.1], [-4.36, 0.0, 24.1], [-2.19, 8.69, 25.66], [-6.53, 8.7, 25.62], [-2.18, 6.54, 27.27], [-6.54, 6.53, 27.2], [-4.41, 6.37, 28.87], [-4.37, 2.6, 28.71], [-4.9, 0.16, 29.37], [-3.07, 8.27, 56.96], [-3.95, 5.65, 56.55], [-3.94, 5.65, 54.06], [-3.07, 8.26, 52.7], [-4.82, 7.39, 51.43], [-2.2, 6.52, 51.43], [-3.95, 5.65, 50.15], [-3.07, 8.26, 48.77], [-3.07, 8.26, 46.26], [-3.94, 5.65, 45.84], [-3.07, 8.26, 42.91], [-3.95, 5.64, 42.49], [-3.95, 5.64, 39.98], [-3.07, 8.26, 38.6], [-4.82, 7.39, 37.33], [-2.2, 6.52, 37.33], [-3.95, 5.65, 36.06], [-3.13, 8.31, 34.72], [-2.99, 8.21, 32.25], [-3.95, 5.64, 32.58], [-8.3, 1.29, 56.96], [-0.46, 7.39, 56.55], [-0.46, 7.39, 54.06], [-8.3, 1.29, 52.7], [-1.33, 0.41, 51.43], [-7.43, 8.26, 51.43], [-0.46, 7.39, 50.15], [-8.3, 1.29, 48.77], [-8.31, 1.29, 46.26], [-0.46, 7.39, 45.84], [-8.3, 1.29, 42.91], [-0.46, 7.39, 42.49], [-0.46, 7.39, 39.98], [-8.3, 1.29, 38.6], [-1.33, 0.41, 37.33], [-7.43, 8.26, 37.33], [-0.46, 7.39, 36.06], [-8.26, 1.36, 34.66], [-8.37, 1.26, 32.12], [-0.45, 7.4, 32.58], [-1.32, 4.78, 56.96], [-2.21, 2.16, 56.55], [-2.2, 2.16, 54.06], [-1.33, 4.77, 52.7], [-3.08, 3.9, 51.43], [-0.46, 3.03, 51.43], [-2.2, 2.16, 50.15], [-1.33, 4.77, 48.77], [-1.33, 4.77, 46.26], [-2.2, 2.16, 45.84], [-1.33, 4.77, 42.91], [-2.2, 2.16, 42.49], [-2.2, 2.16, 39.98], [-1.33, 4.77, 38.6], [-3.08, 3.9, 37.33], [-0.46, 3.03, 37.33], [-2.2, 2.16, 36.06], [-1.28, 4.72, 34.72], [-1.42, 4.82, 32.24], [-2.2, 2.16, 31.99], [-6.56, 6.52, 56.96], [-7.44, 3.9, 56.55], [-7.43, 3.9, 54.06], [-6.56, 6.52, 52.7], [-8.31, 5.65, 51.43], [-5.69, 4.77, 51.43], [-7.43, 3.9, 50.15], [-6.56, 6.52, 48.77], [-6.56, 6.52, 46.26], [-7.43, 3.91, 45.84], [-6.56, 6.52, 42.91], [-7.43, 3.9, 42.49], [-7.43, 3.9, 39.98], [-6.56, 6.52, 38.6], [-8.31, 5.65, 37.33], [-5.69, 4.77, 37.33], [-7.43, 3.9, 36.06], [-6.56, 6.52, 34.65], [-6.56, 6.52, 32.13], [-7.43, 3.93, 31.62], [-4.81, 3.04, 56.96], [-5.7, 0.42, 56.55], [-5.69, 0.41, 54.06], [-4.81, 3.03, 52.7], [-6.56, 2.16, 51.43], [-3.95, 1.29, 51.43], [-5.69, 0.41, 50.15], [-4.82, 3.03, 48.77], [-4.82, 3.03, 46.26], [-5.69, 0.42, 45.84], [-4.82, 3.03, 42.91], [-5.69, 0.41, 42.49], [-5.69, 0.41, 39.98], [-4.81, 3.03, 38.6], [-6.56, 2.16, 37.33], [-3.95, 1.29, 37.33], [-5.69, 0.41, 36.06], [-4.86, 2.96, 34.67], [-4.75, 3.05, 32.12], [-5.69, 0.4, 31.61]], "largest_force_eV_per_A": 0.066}, "notes_on_the_results": {"warnings": ["AlSb's bare levels, and so the dipole, are those of its partly filled plane, and may be far from a real surface's. So may the line-up, where the crystals hardly bond.", "Alone, the slab of AlSb has rearranged, moving an atom of Al by 1.6 Å. Its bare levels are that slab's, and the work is measured against it.", "The comparison with measurements had no search of the whole zone, and took every spin–orbit shift from r²SCAN, so it doesn't test how the edges of Bi₂OS₂ are found here."], "why_null": "Values of other_endings, valence_offset_eV, conduction_offset_eV, interface_dipole_eV and alignment that aren't known to be sound are left out."}, "run_times": ["structure search with the learned potential PET-MAD and D3 (164 atoms): 176 s on 16 vCPUs (Intel Xeon).", "r²SCAN+rVV10 potentials and edges of a bulk crystal in our DFT code, 2 runs (2 to 10 atoms): 5 to 8 s each on 16 vCPUs (AMD EPYC).", "HSE06 band edges of a bulk crystal in our DFT code, 2 runs (2 to 10 atoms): 9 to 15 s each on 16 vCPUs (AMD EPYC).", "r²SCAN+rVV10 relaxation of a slab in our DFT code, 5 runs (64 to 164 atoms): 107 to 574 s each on 16 vCPUs (Intel Xeon).", "r²SCAN+rVV10 single point of a slab in our DFT code, 2 runs (164 atoms): 331 to 370 s each on 60 vCPUs (Intel Xeon).", "r²SCAN+rVV10 single point of a slab in our DFT code, 3 runs (64 to 100 atoms): 76 to 207 s each on 16 vCPUs (Intel Xeon).", "HSE06 band edges of AlSb, at listed points and over the zone, in our DFT code (2 atoms): 10 s on 16 vCPUs (AMD EPYC).", "HSE06 band edges of Bi₂OS₂, at listed points and over the zone, in our DFT code (10 atoms): 23 s on 16 vCPUs (Intel Xeon).", "HSE06 band edges of Bi₂OS₂ over the zone, without and with spin–orbit coupling, each started from r²SCAN, in our DFT code (10 atoms): 63 s on 16 vCPUs (Intel Xeon)."]}